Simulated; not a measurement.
{"series": "Adsorption of the hydrogen halides on hydroxylated anatase TiO₂(001), with 4.7 terminal OH per nm², beyond DFT", "what_changes": "the halogen", "about": "These values are gathered from the members' own records, and the series may have further members that aren't given here. A pair of members is compared in the methods that have both. The methods disagree on it if two put it in opposite orders, each by more than any stated margin, and it's otherwise too close to tell if one is within that margin. Signs are counted likewise. A percentage is null where the mean size is within the margin. Agreement between methods doesn't show that they're right.", "quantities": [{"quantity": "adsorption energy, in eV", "methods_and_checks": ["Plane-wave PAW DFT, with one adsorbate in a periodic slab's cell. A learned potential proposed the poses, r²SCAN+rVV10 relaxed the best, and the other functionals took its lowest structure, which they relaxed again on metals and left as it was elsewhere, so another form may be lower in them. Each value is for the lowest structure found in which the adsorbate stays whole, counted from the clean slab and the free adsorbate, and is negative for binding. A member that reacted in every start, or in effect in its lowest structure, is missing. Reactions weren't searched for and no barrier was calculated, so a member with no remark on a lower product may be only metastable too. Members can also differ in their cell, as each one's coverage shows, and unlike surfaces in their slab's thickness and in how fully they're ended. The methods beyond DFT are single points on r²SCAN+rVV10's structures. The RPA takes the whole slab and PBEsol's orbitals, and rSE adds renormalised single excitations. A CCSD(T)-corrected value is RPA+rSE's on the slab, or failing that r²SCAN+rVV10's, plus CCSD(T)'s difference from it on a capped cluster."], "members": [{"member": "HF", "note": "0.8 per nm²; hydrogen-bonded; the search also met a lower product of a reaction, at -1.16 eV in r²SCAN+rVV10; in r²SCAN+rVV10 its class is unchecked against measurements; in RPA+rSE its class is unchecked against measurements", "RPA+rSE": -0.61, "RPA": -0.51, "r²SCAN+rVV10": -0.69, "rev-vdW-DF2": -0.64, "RPBE-D3": -0.57, "HSE06-D3": -0.67, "ωB97M-V": -0.6}, {"member": "HCl", "note": "0.8 per nm²; hydrogen-bonded; in r²SCAN+rVV10 its class is unchecked against measurements; in RPA+rSE its class is unchecked against measurements", "RPA+rSE": -0.41, "RPA": -0.3, "r²SCAN+rVV10": -0.53, "rev-vdW-DF2": -0.49, "RPBE-D3": -0.47, "HSE06-D3": -0.54, "ωB97M-V": -0.38}, {"member": "HBr", "note": "0.8 per nm²; hydrogen-bonded; the search also met a lower product of a reaction, at -0.62 eV in r²SCAN+rVV10; in r²SCAN+rVV10 its class is unchecked against measurements; in RPA+rSE its class is unchecked against measurements", "RPA+rSE": -0.38, "RPA": -0.27, "r²SCAN+rVV10": -0.42, "rev-vdW-DF2": -0.4, "RPBE-D3": -0.43, "HSE06-D3": -0.46, "ωB97M-V": -0.32}], "agreement": {"margin": 0.05, "all methods": {"on_each_member's_sign": {"agree": 3, "disagree": 0}, "on_each_pair's_order": {"agree": 2, "disagree": 0, "too_close_to_tell": 1}}, "RPA against RPA+rSE": {"on_each_member's_sign": {"agree": 3, "disagree": 0}, "on_each_pair's_order": {"agree": 2, "disagree": 0, "too_close_to_tell": 1}, "mean_difference": 0.107, "mean_absolute_difference_as_percent_of_the_mean_size": 22.9, "mean_absolute_difference_in_changes_between_members_as_percent_of_their_mean_size": 4.3}, "r²SCAN+rVV10 against RPA+rSE": {"on_each_member's_sign": {"agree": 3, "disagree": 0}, "on_each_pair's_order": {"agree": 2, "disagree": 0, "too_close_to_tell": 1}, "mean_difference": -0.08, "mean_absolute_difference_as_percent_of_the_mean_size": 17.1, "mean_absolute_difference_in_changes_between_members_as_percent_of_their_mean_size": 34.8}, "rev-vdW-DF2 against RPA+rSE": {"on_each_member's_sign": {"agree": 3, "disagree": 0}, "on_each_pair's_order": {"agree": 2, "disagree": 0, "too_close_to_tell": 1}, "mean_difference": -0.0433, "mean_absolute_difference_as_percent_of_the_mean_size": 9.3, "mean_absolute_difference_in_changes_between_members_as_percent_of_their_mean_size": 26.1}, "RPBE-D3 against RPA+rSE": {"on_each_member's_sign": {"agree": 3, "disagree": 0}, "on_each_pair's_order": {"agree": 2, "disagree": 0, "too_close_to_tell": 1}, "mean_difference": -0.0233, "mean_absolute_difference_as_percent_of_the_mean_size": 10.7, "mean_absolute_difference_in_changes_between_members_as_percent_of_their_mean_size": 43.5}, "HSE06-D3 against RPA+rSE": {"on_each_member's_sign": {"agree": 3, "disagree": 0}, "on_each_pair's_order": {"agree": 2, "disagree": 0, "too_close_to_tell": 1}, "mean_difference": -0.09, "mean_absolute_difference_as_percent_of_the_mean_size": 19.3, "mean_absolute_difference_in_changes_between_members_as_percent_of_their_mean_size": 30.4}, "ωB97M-V against RPA+rSE": {"on_each_member's_sign": {"agree": 3, "disagree": 0}, "on_each_pair's_order": {"agree": 2, "disagree": 0, "too_close_to_tell": 1}, "mean_difference": 0.0333, "mean_absolute_difference_as_percent_of_the_mean_size": 7.1, "mean_absolute_difference_in_changes_between_members_as_percent_of_their_mean_size": 21.7}}}]}